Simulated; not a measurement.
{"property": "local vibrational modes of a defect", "host": "rutile GeO₂", "formula": "GeO2", "defect": "F on a site of O paired with N on a site of O", "symbol": "F_O–N_O", "charge": "0", "space_group_of_the_host": "P4_2/mnm", "series": ["Local modes of N on a site of O paired with another defect, in rutile GeO₂", "Local modes of F_O–N_O in rutile GeO₂, by charge", "Local modes of F_O–N_O(0) across hosts"], "method": "Every value is calculated by DFT, and not measured, in the plane-wave PAW program VASP 6.6.1, and is in the meta-GGA r²SCAN unless it's under another method's name. The cell has 84 sites, on the lattice of r²SCAN in our DFT code, with one mean-value k-point, a cutoff of 500 eV and the PAW files F_GW_new, Ge_d, N_GW_new and O_GW_new. Each run began with a rough one in PBEsol. The form and spin that it starts from were the lowest at this charge in HSE06, in a search of many sites, shapes and spins in our DFT code, on an earlier build, in which this charge is stable for some Fermi levels. That leaves out states whose carrier spreads into the host's bands. Such a search misses a lower form in about 4% of cases. r²SCAN relaxed that start, and moved each light atom (N#2 and F#1) by ±0.02 Å along three axes. The other force constants began as the perfect supercell's in r²SCAN, with guessed springs for new bonds. Those that a local mode needs were then calculated, by further moves along it, until at least 95% of it lay along calculated moves. That analysis is by our own code. To compare methods, the screened hybrid HSE06 and the GGAs PBEsol and RPBE were each set to relax the defect in that cell, and to move it there along the highest of those modes, up to three (only the highest of a degenerate set), allowing for a small change in their shape. All keep that one lattice. Each method's own would change its values. There is no dispersion term, spin–orbit coupling, temperature or zero-point expansion of the lattice.", "lab_check": "For modes of heavier atoms, r²SCAN passed a check against 45 measured lines in semiconductors, with none in an oxide. It found no mode for one. Its harmonic values of the rest were 2.0% off on average and 9% at worst, and its changes between defects in one host were 8% off, with the right sign in 269 of the 270 that were over 3%. HSE06 was about 2% off, and PBEsol and RPBE 3 to 4% too low. Over both H and heavier atoms, 45 isotope shifts were 4.6% off. Most of the measured lines were read in abstracts, reviews and tables, and no mode in a gap of the host's bands was among them.", "known_error": "In 95 defects in oxides, nitrides and other crystals with wide gaps, a cell of about twice this size changed local modes by 0.5% on average and 2.6% at most, but for one that relaxed otherwise. A 2×2×2 k-mesh changed those of about 120 defects by 0.2% on average and 3% at most. Harder PAW files at 950 eV changed 115 defects' modes by 0.5% on average and 7% at most. Moving every atom changed three defects' by at most 0.2%. A mode near a band's edge can count as local in one cell and not in another, and one can be missed if it's weakly localised, above all in a gap, or if it lies mostly on a displaced neighbour. Under 1,000 cm⁻¹ HSE06's values, which come from its forces, are now and then rough. ", "definitions": "A local mode here lies outside the perfect crystal's phonon bands (over 1% above their top, or in a gap and 2.5% clear of them), and has at least 30% of its kinetic energy on the light atoms and their neighbours. The defect's other atoms may have modes of their own, which are given apart, and only where they were calculated and lie over 2% above the bands. The point group is that of the atoms within about 3 Å of the defect, to 0.05 Å. Modes that it makes degenerate are given as one, at their mean, since the cell's shape and its k-points can split them, and can lower the point group too. Wavenumbers are harmonic unless they're called anharmonic, and are for each element's commonest isotope. Whether a mode shows in infrared absorption or Raman scattering isn't calculated. A light atom's force constants and own wavenumbers are with every other atom held, along its three principal axes, and aren't lines of a spectrum. Its quartiles are those of the wavenumbers among which its kinetic energy along that axis is shared once all atoms move. Inside the host's bands these are rough, since they rest mostly on the perfect crystal's force constants, and are no sharp lines. A small v is a vacancy.", "notes": ["The perfect host's force constants were calculated with the PAW file Ge_d_GW in place of Ge_d."], "structure_in_r²SCAN": {"shape": "One F lies on a 3-fold site of O, with 3 Ge at 1.97 to 2.08 Å and 1 N at 2.49 Å. One N lies on a 3-fold site of O, with 3 Ge at 1.80 to 1.86 Å. Those two atoms are 2.49 Å apart.", "point_group": "C2v", "atoms_Å": {"F#1": "0.000 0.000 0.000", "N#2": "-1.744 1.772 0.000", "Ge#3": "-1.025 1.042 -1.484", "Ge#4": "-1.024 1.043 1.486", "Ge#5": "-3.065 3.074 -0.001", "Ge#6": "1.400 -1.387 0.000"}, "largest_force_left_eV/Å": 0.002}, "electrons_in_r²SCAN": {"net_spin_μB": 0, "least_gap_within_one_spin_at_the_k_point_eV": 2.65, "energies_of_other_net_spins_above_it_unrelaxed_eV": {"2 μB": 3.0}}, "top_of_the_host's_phonon_bands_in_r²SCAN": "864 cm⁻¹, from the force constants of a perfect cell of 144 sites. Those lack the long-range field of the longest longitudinal optical waves, which may lie higher, or in a gap. Without that field a gap among the optical bands can also close, and a mode in it then isn't listed.", "local_modes": [{"r²SCAN_wavenumber_cm⁻¹": 915, "degeneracy": 1, "lies": "6% above the host's phonon bands, but so near them that the longest longitudinal optical waves, which the cell lacks, may reach it", "shares_of_its_kinetic_energy": {"N#2": 0.82}, "moves_for_a_longest_of_1": {"F#1": "-0.09 0.09 0.00", "N#2": "0.71 -0.71 -0.01", "Ge#3": "-0.03 0.03 0.03", "Ge#4": "-0.03 0.03 -0.03", "Ge#5": "-0.04 0.04 0.00"}, "changes_of_bonds_with_those_moves": {"N#2–Ge#3": -0.62, "N#2–Ge#4": -0.61, "N#2–Ge#5": 1.06, "F#1–Ge#6": 0.14}, "direction_of_N#2's_move": "90° from the c axis", "isotopes_in_r²SCAN": [{"change": "¹⁵N in place of ¹⁴N at N#2", "wavenumber_cm⁻¹": 890, "shift_cm⁻¹": -24.7}], "by_method_cm⁻¹": {"r²SCAN": 915, "HSE06": 917, "PBEsol": 898, "RPBE": 914}, "methods'_range_as_%_of_their_mean": 2.1}, {"r²SCAN_wavenumber_cm⁻¹": 899, "degeneracy": 1, "lies": "4% above the host's phonon bands, but so near them that the longest longitudinal optical waves, which the cell lacks, may reach it", "shares_of_its_kinetic_energy": {"N#2": 0.8, "Ge#3": 0.03, "Ge#4": 0.03}, "moves_for_a_longest_of_1": {"N#2": "0.00 0.00 -1.00", "Ge#3": "-0.02 0.03 0.07", "Ge#4": "0.03 -0.03 0.07"}, "changes_of_bonds_with_those_moves": {"N#2–Ge#3": -0.9, "N#2–Ge#4": 0.9}, "direction_of_N#2's_move": "0° from the c axis", "isotopes_in_r²SCAN": [{"change": "¹⁵N in place of ¹⁴N at N#2", "wavenumber_cm⁻¹": 876, "shift_cm⁻¹": -23.4}], "by_method_cm⁻¹": {"r²SCAN": 899, "HSE06": 906, "PBEsol": 879, "RPBE": 891}, "methods'_range_as_%_of_their_mean": 3.0}], "light_atoms_in_r²SCAN": [{"atom": "N#2", "neighbours_Å": {"Ge#3": 1.803, "Ge#4": 1.804, "Ge#5": 1.855}, "principal_axes": [{"axis": "0.71 -0.71 -0.02", "force_constant_eV/Å²": 38.4, "own_wavenumber_cm⁻¹": 864, "quartiles_cm⁻¹": [920, 920, 920]}, {"axis": "0.01 -0.02 1.00", "force_constant_eV/Å²": 37.1, "own_wavenumber_cm⁻¹": 849, "quartiles_cm⁻¹": [900, 900, 900]}, {"axis": "0.71 0.71 0.00", "force_constant_eV/Å²": 7.5, "own_wavenumber_cm⁻¹": 382, "quartiles_cm⁻¹": [310, 340, 410]}]}, {"atom": "F#1", "neighbours_Å": {"Ge#6": 1.971, "Ge#3": 2.083, "Ge#4": 2.084}, "principal_axes": [{"axis": "-0.71 0.70 -0.01", "force_constant_eV/Å²": 14.5, "own_wavenumber_cm⁻¹": 455, "quartiles_cm⁻¹": [390, 460, 460]}, {"axis": "-0.01 0.01 1.00", "force_constant_eV/Å²": 7.06, "own_wavenumber_cm⁻¹": 318, "quartiles_cm⁻¹": [270, 280, 360]}, {"axis": "0.70 0.71 0.00", "force_constant_eV/Å²": 4.7, "own_wavenumber_cm⁻¹": 259, "quartiles_cm⁻¹": [210, 240, 280]}]}], "bonds_by_method_Å": {"mean from N#2 to Ge#3, Ge#4 and Ge#5": {"r²SCAN": 1.821, "HSE06": 1.819, "PBEsol": 1.819, "RPBE": 1.818}, "F#1–Ge#6": {"r²SCAN": 1.971, "HSE06": 1.975, "PBEsol": 1.98, "RPBE": 1.981}}, "host_crystal": {"primitive_cell_Å": ["0.0000 0.0000 2.8701", "4.4116 0.0000 0.0000", "0.0000 4.4116 0.0000"], "supercell_matrices": {"84 sites": [[3, -1, 0], [0, -2, -1], [-1, 1, -2]]}}, "run_times": ["r²SCAN relaxation, force constants and local modes, in VASP, in the small cell (84 atoms): 2,372 s on 16 vCPUs (Intel Xeon).", "HSE06 relaxation and displacements, in VASP, in the small cell (84 atoms): 5,316 s on 32 vCPUs (AMD EPYC).", "PBEsol relaxation and displacements, in VASP, in the small cell (84 atoms): 530 s on 16 vCPUs (AMD EPYC).", "RPBE relaxation and displacements, in VASP, in the small cell (84 atoms): 651 s on 16 vCPUs (AMD EPYC).", "r²SCAN single point at another spin, in VASP, in the small cell (84 atoms): 230 s on 16 vCPUs (AMD EPYC)."]}